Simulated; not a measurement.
{"formula": "YRhSn3", "space_group": "I4mm", "property": "orbital make-up of the electronic states", "method": {"name": "r²SCAN, with Löwdin's projections of the states", "program": "our DFT code", "known_error": "In our tests on 61 crystals, our DFT code and VASP agreed within 0.05 eV on a centre and 1 point on a share nine times in ten, but another choice of orbitals often changes a share by 10 to 60% of itself, and typically moves a centre by 0.1 eV, or by 0.3 for an early metal's d and 0.7 for a metal's p."}, "notes": ["Our DFT code projects the states on free atoms' orbitals, made orthogonal by Löwdin's method, and our own script averages over energy, so counts and shares are approximate.", "A shell's centre is the mean energy of the middle 80% of its filled states, over all its element's atoms, and its marks are the means around their 10% and 90% points. Its count includes its share of the bonds, so a formally empty shell has one too.", "Energies are from the Fermi level, and states are counted down to −12 eV, or −17 for Y 4d, Sn 5s and Sn 5p. A shell may have gaps between its marks, so its centre is a mean and needn't be a level. Weight in a distant band can pull a mark far out, and the centre too.", "Densities of states are of both spins, and are converged to about 5%, except beside narrow peaks and in dips. Those at the Fermi level are averaged over about 0.1 eV, so beside a steep edge they take in its tail.", "The rest of the states lies in shells that aren't named, such as most elements' outer s, or in no orbital, as between the atoms. Most metals' empty p shells aren't projected on, so their neighbours' counts and shares take in part of that weight.", "The d shell of Y is wide enough to take in part of the neighbours' states, so its weight in the filled states and at the Fermi level can be too high.", "These states are calculated without spin–orbit coupling, which would split Sn 5p."], "values": {"filled_shells": {"Y 4d": {"electrons_per_atom": 2.0, "centre_eV": -2.47, "lower_mark_eV": -7.2, "upper_mark_eV": -0.6}, "Rh 4d": {"electrons_per_atom": 8.5, "centre_eV": -3.04, "lower_mark_eV": -4.7, "upper_mark_eV": -1.5}, "Sn 5s": {"electrons_per_atom": 1.4, "centre_eV": -7.72, "lower_mark_eV": -10.4, "upper_mark_eV": -2.8}, "Sn 5p": {"electrons_per_atom": 2.6, "centre_eV": -3.49, "lower_mark_eV": -7.7, "upper_mark_eV": -1.0}}, "states_at_the_fermi_level_per_eV_per_atom": 0.31, "mean_states_per_eV_per_atom_in_ranges_from_the_fermi_level": {"−1.5 to 0 eV": 0.44, "−0.3 to 0 eV": 0.31, "0 to 0.3 eV": 0.32, "0 to 1.5 eV": 0.56}, "shares_at_the_fermi_level_percent": {"Sn 5p": 41, "Y 4d": 25, "Rh 4d": 19, "Sn 5s": 10, "the rest": 6}, "states_at_the_fermi_level_per_eV_per_atom_of_its_element": {"Y 4d": 0.38, "Rh 4d": 0.29, "Sn 5s": 0.052, "Sn 5p": 0.21}}, "structure": {"cell": {"a": 4.714, "c": 10.949}, "sites": [["Y", "2a", 0, 0, 0], ["Rh", "2a", 0, 0, 0.3242], ["Sn", "2a", 0, 0, 0.5529], ["Sn", "4b", 0, 0.5, 0.23]], "relaxed_in": "r²SCAN", "starting_structure": "a guess, made by putting other elements into a structure that a learned potential had relaxed, and scaling its cell"}, "ground_state": {"method": "r²SCAN", "program": "our DFT code", "energy_above_hull_meV_per_atom": 171, "magnetic_order": "none"}, "notes_on_the_results": {"notes": ["Within 1.5 eV of the Fermi level the density of states, per eV and atom and averaged over about 0.1 eV, is highest (1.00) at +1.35 eV. Within 1.5 eV of the Fermi level it is lowest (0.30) at +0.05 eV."]}, "run_times": {"this_property": ["Our DFT code, r²SCAN single point with density of states (5 atoms, 8×8×8 k-mesh, 15×15×15 k-mesh for the density of states): 32 s on 4 vCPUs (AMD EPYC)."]}}